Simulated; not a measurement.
{"material": "F-43m GaP(111)B on P-3m1 Pr₂O₂S(0001)", "family": "junctions of semiconductors and insulators", "design": {"substrate": "Pr2O2S", "film": "GaP", "fit": 1}, "method": "One abrupt interface between two stoichiometric slabs in vacuum, at 0 K, with the film strained to the substrate. Indices are on the axes of each space group's standard setting. Each crystal was relaxed beforehand in r²SCAN+rVV10 in VASP. The learned potential PET-MAD ranked its faces and endings, and with D3 chose the arrangement, and but for magnetic metals and some other magnets set the film's thinning and inner displacements and each slab's far face, which DFT holds as they are. r²SCAN+rVV10 in our DFT code (PAW, 480 eV, dipole correction) relaxed up to 6 Å on each side of the interface, and the same atoms of each slab alone, for up to three pairs of endings. The values are those of the pair with the highest work of separation less the cost of its two cuts, which is the potential's less what the bare slabs gain in DFT. Band edges are those of the unstrained bulk crystals in HSE06, plus any spin–orbit shift from r²SCAN in VASP, lined up by the atoms' potentials in each slab's middle, and followed to the interface along any field there.", "check_against_measurements": {"summary": "The valence offsets were compared with published measurements on 103 pairs, whatever face was measured, and the conduction offsets on 40, many of them derived from measured gaps. They were 0.91 and 0.93 eV off (root mean square). Half of the valence offsets were within 0.38 eV, but 19 missed by over 1 eV, and the worst by 3.9 eV. Sorted afterwards, those with a face that is said to be made neutral by a partly filled plane, or with a warning of a field, did no better than predicting no change, and those with a gap of over 6 eV were about 1.2 eV off. The work and the dipole are unchecked. About a fifth of the library was added after this comparison: most of its magnets, ordered alloys and semimetals, every crystal of over 24 atoms, and those with Pr, Nd or a noble gas.", "properties": {"valence offset": {"bar": "missed, with a mean error in a change of 0.92 eV, against a bar of 0.35 and 1.76 for predicting no change", "least_change_taken_as_resolved": "0.95 eV"}, "conduction offset": {"bar": "missed, with a mean error in a change of 0.70 eV, against a bar of 0.35 and 1.42 for predicting no change", "least_change_taken_as_resolved": "0.95 eV"}}}, "known_limit": "Our DFT code often warns that a k-mesh, which is shifted off Γ, lacks the crystal's symmetry. For 107 bulk crystals with that warning, the HSE06 gaps were within 0.1 eV of VASP's. Its effect on the slabs is untested.", "warnings": ["The 4f electrons of Pr are held in the core, as for a trivalent atom, by pslibrary's PAW files with an added f projector that was set by agreement with VASP.", "In real Pr₂O₂S, 4f levels can lie inside this gap, which may then be narrower by over 1 eV, with a higher valence edge, and neither code has them.", "Nothing tests how far the two crystals would react in time, or whether this interface could be grown. Other faces, endings or oxygen contents can give very different values."], "caution": "Some of these results are doubtful; see the notes after them.", "substrate": {"formula": "Pr2O2S", "space_group": "P-3m1", "lattice_lengths_A": [3.997, 3.997, 6.865], "face": "(0001)", "cells_in_the_ending": 1, "outer_planes_before_relaxing": "O, Pr at 0.6 Å, S at 2.5 Å", "on_the_relaxed_bare_face": "each element's outermost atom lies at a depth of 0.0 Å for O, 0.6 Å for Pr and 2.5 Å for S", "hse06_gap_eV": 3.88, "r2scan_rvv10_gap_without_spin_orbit_coupling_eV": 3.16, "spin_orbit_coupling_included": true, "bare_ionisation_energy_eV": 5.63, "bare_electron_affinity_eV": 1.76}, "film": {"formula": "GaP", "space_group": "F-43m", "lattice_lengths_A": [5.434, 5.434, 5.434], "face": "(111)B", "cells_in_the_ending": 4, "outer_planes_before_relaxing": "Ga, P₄ at 2.4 Å", "on_the_relaxed_bare_face": "each element's outermost atom lies at a depth of 0.0 Å for Ga and 0.9 Å for P", "note": "The lattice lengths are the unstrained crystal's, and the bare levels the strained film's.", "hse06_gap_eV": 2.21, "r2scan_rvv10_gap_without_spin_orbit_coupling_eV": 1.79, "spin_orbit_coupling_included": true, "bare_ionisation_energy_eV": 5.36, "bare_electron_affinity_eV": 3.15}, "fit": "4 cells of GaP(111)B on 4 of Pr₂O₂S(0001), with [01-1] along [11-20], in 55.3 Å² and 124 atoms; the film is strained by +4.0% and +4.0% in the plane and −1.5% along its normal", "values": {"valence_offset_eV": 0.87, "conduction_offset_eV": -0.8, "work_of_separation_J_per_m2": 1.06, "shortest_distance_across_A": 1.82, "interface_dipole_eV": 0.6, "alignment": "straddling (type I), with the lower conduction edge in GaP and the higher valence edge in GaP"}, "standard_errors": {}, "definitions": {"valence_offset_eV": "The film's valence edge less the substrate's.", "conduction_offset_eV": "The film's conduction edge less the substrate's.", "work_of_separation_J_per_m2": "The energy to part the interface into two relaxed slabs, with the film still strained.", "shortest_distance_across_A": "The shortest distance between an atom of the substrate and one of the film.", "interface_dipole_eV": "How far joining raises the film's levels against the substrate's, from where a common vacuum level puts them."}, "search": ["the learned potential PET-MAD, with D3's dispersion, relaxed 32 placings of 2 pairs of endings, and has a work of separation of 1.16 J/m² for this one", "Pr₂O₂S ends, before relaxing and in one cell of its face, in O, Pr at 0.6 Å, S at 2.5 Å", "GaP(111)B is made neutral by a partly filled outer plane, and ends, before relaxing and in 4 cells of its face, in Ga, P₄ at 2.4 Å", "the potential has no spin, and was given La in place of Pr"], "other_endings": ["in the same DFT with GaP ending in P₃, Ga₄ at 0.8 Å, which ranks 0.66 J/m² behind: valence offset +0.37 eV, conduction offset −1.30 eV, dipole +1.20 eV and work of separation 0.59 J/m², with a bare ionisation energy of 6.47 eV for GaP and Ga–O nearest across (its joined cell's furthest atom, of O, moved 1.35 Å; less sure, for a field in a slab, states deep in a bare slab's gap and a rearranged joined cell)"], "bonding": "shortest distance across 1.82 Å (Ga–O, the film's atom first); contacts within 1.17 times their covalent radii and 0.7 Å of both atoms' shortest: Ga–O 1.8 per nm² at 1.82 Å, P–Pr 7.2 per nm² at 3.21–3.51 Å", "structure": {"cell_A": [[7.994, 0.0, 0.0], [-3.997, 6.923, 0.0], [0.0, 0.0, 57.6]], "symbols": "O Pr S Pr O O Pr S Pr O O Pr S Pr O O Pr S Pr O O Pr S Pr O O Pr S Pr O O Pr S Pr O O Pr S Pr O O Pr S Pr O O Pr S Pr O O Pr S Pr O O Pr S Pr O Ga Ga Ga P P P P Ga Ga Ga Ga P P P P Ga Ga Ga Ga P P P P Ga Ga Ga Ga P P P P Ga Ga Ga Ga P P P P Ga Ga Ga Ga P P P P Ga Ga Ga Ga P P P P Ga Ga Ga Ga P P P P Ga", "substrate_atoms": 60, "positions_from_the_learned_potential_A": [[-0.0, 2.3, 6.99], [1.99, 1.15, 7.58], [7.99, 0.0, 9.56], [-0.01, 2.31, 11.53], [2.0, 1.15, 12.18], [-0.0, 2.31, 13.95], [2.0, 1.15, 14.57], [0.0, 0.0, 16.5], [-0.0, 2.31, 18.42], [2.0, 1.15, 19.04], [-0.0, 2.31, 20.82], [1.99, 1.16, 21.48], [3.99, 6.92, 23.42], [-0.01, 2.31, 25.51], [2.03, 1.14, 25.89], [-2.0, 5.77, 6.99], [-0.01, 4.61, 7.58], [5.99, 3.46, 9.56], [-2.0, 5.77, 11.53], [-0.0, 4.62, 12.18], [-2.0, 5.77, 13.95], [-0.0, 4.62, 14.57], [-2.0, 3.46, 16.5], [-2.0, 5.77, 18.42], [-0.0, 4.62, 19.04], [-2.0, 5.77, 20.82], [-0.0, 4.61, 21.48], [5.99, 3.47, 23.42], [-1.93, 5.82, 25.39], [-0.0, 4.65, 25.89], [3.99, 2.3, 6.99], [5.99, 1.15, 7.58], [3.99, 0.0, 9.56], [3.99, 2.31, 11.53], [6.0, 1.15, 12.18], [4.0, 2.31, 13.95], [6.0, 1.15, 14.57], [4.0, -0.0, 16.5], [4.0, 2.31, 18.42], [6.0, 1.15, 19.04], [4.0, 2.31, 20.82], [6.0, 1.16, 21.48], [3.99, 0.0, 23.39], [3.99, 2.22, 25.39], [5.96, 1.14, 25.89], [1.99, 5.77, 6.99], [3.99, 4.61, 7.58], [1.99, 3.46, 9.56], [1.99, 5.77, 11.53], [4.0, 4.62, 12.18], [2.0, 5.77, 13.95], [4.0, 4.62, 14.57], [2.0, 3.46, 16.5], [2.0, 5.77, 18.42], [4.0, 4.62, 19.04], [2.0, 5.77, 20.82], [3.99, 4.62, 21.49], [2.0, 3.47, 23.42], [1.91, 5.82, 25.39], [3.99, 4.62, 25.98], [5.98, 1.0, 50.61], [0.14, 4.71, 50.61], [3.84, 4.71, 50.6], [1.98, 3.3, 50.52], [0.13, 0.1, 50.52], [3.84, 0.1, 50.52], [5.98, 3.47, 50.46], [7.98, 0.02, 48.13], [1.98, 3.47, 48.12], [5.98, 3.48, 48.05], [3.98, 0.02, 48.12], [3.98, 2.32, 47.36], [-2.01, 5.79, 47.36], [1.99, 5.78, 47.35], [-0.01, 2.32, 47.36], [-2.01, 5.78, 45.01], [3.98, 2.32, 45.01], [-0.01, 2.32, 45.01], [1.99, 5.78, 45.01], [5.98, 1.17, 44.27], [-0.01, 4.63, 44.27], [3.98, 4.63, 44.27], [1.98, 1.17, 44.27], [-0.01, 4.63, 41.92], [5.98, 1.17, 41.92], [1.99, 1.17, 41.92], [3.98, 4.63, 41.92], [7.98, 0.01, 41.18], [1.98, 3.47, 41.18], [5.98, 3.47, 41.18], [3.98, 0.01, 41.18], [1.99, 3.47, 38.83], [7.98, 0.01, 38.83], [3.98, 0.01, 38.83], [5.98, 3.47, 38.83], [-2.01, 5.78, 38.09], [3.98, 2.32, 38.09], [-0.01, 2.32, 38.09], [1.98, 5.78, 38.09], [3.98, 2.32, 35.74], [-2.01, 5.78, 35.74], [1.99, 5.78, 35.74], [-0.01, 2.32, 35.74], [-0.01, 4.63, 35.01], [5.98, 1.17, 35.01], [1.98, 1.17, 35.01], [3.98, 4.63, 35.01], [5.98, 1.16, 32.65], [-0.01, 4.63, 32.65], [3.99, 4.63, 32.65], [1.99, 1.17, 32.64], [1.98, 3.47, 31.97], [-0.01, 0.02, 31.96], [3.99, 0.01, 31.8], [-2.0, 3.47, 31.97], [-0.01, 0.14, 29.63], [1.88, 3.41, 29.63], [-1.89, 3.41, 29.64], [3.99, 0.01, 29.36], [3.99, 2.44, 28.78], [-2.11, 5.72, 28.78], [2.1, 5.72, 28.77], [-0.01, 2.32, 28.7], [3.99, 4.62, 27.82]], "relaxed_positions_A": [[-0.0, 2.3, 6.99], [1.99, 1.15, 7.58], [7.99, 0.0, 9.56], [-0.01, 2.31, 11.53], [2.0, 1.15, 12.18], [0.0, 2.31, 13.95], [2.0, 1.15, 14.57], [0.0, 0.0, 16.5], [0.0, 2.31, 18.42], [2.0, 1.15, 19.04], [0.0, 2.31, 20.82], [1.99, 1.16, 21.44], [4.0, 6.92, 23.38], [0.0, 2.31, 25.43], [2.04, 1.13, 25.83], [-2.0, 5.77, 6.99], [-0.01, 4.61, 7.58], [5.99, 3.46, 9.56], [-2.0, 5.77, 11.53], [0.0, 4.62, 12.18], [-2.0, 5.77, 13.95], [0.0, 4.62, 14.57], [-2.0, 3.46, 16.5], [-2.0, 5.77, 18.42], [0.0, 4.62, 19.04], [-2.0, 5.77, 20.82], [-0.0, 4.61, 21.44], [6.0, 3.46, 23.38], [-1.92, 5.82, 25.27], [0.0, 4.66, 25.84], [3.99, 2.3, 6.99], [5.99, 1.15, 7.58], [3.99, 0.0, 9.56], [3.99, 2.31, 11.53], [6.0, 1.15, 12.18], [4.0, 2.31, 13.95], [6.0, 1.15, 14.57], [4.0, 0.0, 16.5], [4.0, 2.31, 18.42], [6.0, 1.15, 19.04], [4.0, 2.31, 20.82], [6.0, 1.16, 21.44], [4.0, -0.0, 23.34], [4.0, 2.22, 25.27], [5.96, 1.13, 25.84], [1.99, 5.77, 6.99], [3.99, 4.61, 7.58], [1.99, 3.46, 9.56], [1.99, 5.77, 11.53], [4.0, 4.62, 12.18], [2.0, 5.77, 13.95], [4.0, 4.62, 14.57], [2.0, 3.46, 16.5], [2.0, 5.77, 18.42], [4.0, 4.62, 19.04], [2.0, 5.77, 20.82], [4.0, 4.62, 21.45], [2.0, 3.46, 23.38], [1.92, 5.81, 25.27], [4.0, 4.61, 25.88], [5.97, 1.01, 50.58], [0.12, 4.72, 50.59], [3.82, 4.72, 50.58], [1.97, 3.31, 50.5], [0.12, 0.1, 50.5], [3.82, 0.11, 50.5], [5.97, 3.48, 50.44], [7.97, 0.02, 48.1], [1.97, 3.48, 48.1], [5.97, 3.49, 48.03], [3.97, 0.02, 48.1], [3.96, 2.33, 47.34], [-2.03, 5.8, 47.34], [1.97, 5.79, 47.33], [-0.02, 2.33, 47.34], [-2.03, 5.79, 44.99], [3.97, 2.33, 44.99], [-0.03, 2.33, 44.99], [1.97, 5.79, 44.99], [5.97, 1.18, 44.25], [-0.03, 4.64, 44.25], [3.97, 4.64, 44.25], [1.97, 1.18, 44.25], [-0.03, 4.64, 41.9], [5.97, 1.17, 41.9], [1.97, 1.17, 41.9], [3.97, 4.64, 41.9], [7.96, 0.02, 41.16], [1.97, 3.48, 41.16], [5.97, 3.48, 41.16], [3.97, 0.02, 41.16], [1.97, 3.48, 38.81], [7.97, 0.02, 38.81], [3.97, 0.02, 38.81], [5.97, 3.48, 38.81], [-2.03, 5.79, 38.07], [3.97, 2.33, 38.07], [-0.03, 2.33, 38.07], [1.97, 5.79, 38.07], [3.97, 2.33, 35.72], [-2.03, 5.79, 35.72], [1.97, 5.79, 35.72], [-0.03, 2.33, 35.72], [-0.03, 4.64, 34.98], [5.97, 1.18, 34.98], [1.97, 1.18, 34.98], [3.97, 4.64, 34.98], [5.96, 1.16, 32.61], [-0.02, 4.65, 32.61], [3.98, 4.63, 32.62], [1.99, 1.16, 32.61], [1.97, 3.47, 31.94], [-0.02, 0.02, 31.94], [3.98, 0.01, 31.72], [-2.01, 3.47, 31.95], [-0.01, 0.14, 29.61], [1.88, 3.41, 29.61], [-1.9, 3.41, 29.61], [4.0, 0.0, 29.25], [3.99, 2.45, 28.77], [-2.12, 5.71, 28.77], [2.12, 5.7, 28.75], [-0.01, 2.32, 28.64], [4.01, 4.61, 27.7]], "largest_force_eV_per_A": 0.041}, "notes_on_the_results": {"warnings": ["The slab of GaP carries a field, by which its levels are put 0.27 eV higher at the interface than in its middle. The values are less sure for that.", "Alone, the slab of GaP has states deep in its gap, as a face that isn't fully reconstructed does. Its bare levels, the dipole and the work may therefore be far from a real surface's, and so may the line-up where the crystals hardly bond.", "The joined cell has rearranged, moving an atom of Ga in GaP by 2.7 Å, and another search could end elsewhere.", "Alone, the slab of GaP has rearranged, moving an atom of Ga by 2.6 Å. Its bare levels are that slab's, and the work is measured against it."]}, "run_times": ["structure search with the learned potential PET-MAD and D3 (124 atoms): 263 s on 16 vCPUs (AMD EPYC).", "r²SCAN+rVV10 potentials and edges of a bulk crystal in our DFT code, 2 runs (2 to 5 atoms): 3 to 5 s each on 16 vCPUs (AMD EPYC).", "HSE06 band edges of a bulk crystal in our DFT code (5 atoms): 16 s on 16 vCPUs (AMD EPYC).", "HSE06 band edges of a bulk crystal in our DFT code (2 atoms): 8 s on 16 vCPUs (Intel Xeon).", "r²SCAN+rVV10 relaxation of a slab in our DFT code, 5 runs (60 to 124 atoms): 49 to 655 s each on 16 vCPUs (AMD EPYC, Intel Xeon).", "r²SCAN+rVV10 single point of a slab in our DFT code, 5 runs (60 to 124 atoms): 81 to 529 s each on 16 vCPUs (Intel Xeon)."]}